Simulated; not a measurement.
{"formula": "Fr2Se3", "space_group": "Cmc2_1", "property": "orbital make-up of the electronic states", "method": {"name": "r²SCAN+rVV10, with Löwdin's projections of the states", "program": "our DFT code", "known_error": "In our tests on 61 crystals, our DFT code and VASP agreed within 0.05 eV on a centre and 1 point on a share nine times in ten, but another choice of orbitals often changes a share by 10 to 60% of itself, and typically moves a centre by 0.1 eV, or by 0.3 for an early metal's d and 0.7 for a metal's p."}, "notes": ["Our DFT code projects the states on free atoms' orbitals, made orthogonal by Löwdin's method, and our own script averages over energy, so counts and shares are approximate.", "A shell's centre is the mean energy of the middle 80% of its filled states, over all its element's atoms, and its marks are the means around their 10% and 90% points. Its count includes its share of the bonds, so a formally empty shell has one too.", "Energies are from the valence-band top, and states are counted down to −17 eV. A shell may have gaps between its marks, so its centre is a mean and needn't be a level. Weight in a distant band can pull a mark far out, and the centre too.", "The shares of the highest filled and the lowest empty state are means over any states that are degenerate with them. Those within 0.3 eV can differ, since a flatter band nearby can outweigh that state.", "The rest of the states lies in shells that aren't named, such as most elements' outer s, or in no orbital, as between the atoms. Most metals' empty p shells aren't projected on, so their neighbours' counts and shares take in part of that weight.", "These states are calculated without spin–orbit coupling, which would split Se 4p.", "The remaining notes are on the crystal's structure and ground state.", "Nearly all the compounds of Fr from which the hull is built are copies of like elements' compounds, so a missing competing phase is likelier than usual."], "caution": "The crystal's structure or ground state is in some doubt; see the notes after the results.", "structure": {"cell": {"a": 7.956, "b": 11.796, "c": 8.26}, "sites": [["Fr", "4a", 0, 0.0736, 0], ["Fr", "4a", 0, 0.4065, 0.2199], ["Se", "4a", 0, 0.2866, 0.6788], ["Se", "8b", 0.2363, 0.3302, 0.8447]], "relaxed_in": "r²SCAN+rVV10", "starting_structure": "a guess, made by putting other elements into another crystal's structure, with its cell estimated from like compounds, by learned potentials and a fit to DFT's volumes"}, "values": {"filled_shells": {"Se 4p": {"electrons_per_atom": 4.6, "centre_eV": -2.14, "lower_mark_eV": -5.5, "upper_mark_eV": -0.3}}, "shares_within_0.3_eV_of_the_valence_band_top_percent": {"Se 4p": 94, "the rest": 6}, "shares_within_0.3_eV_of_the_conduction_band_bottom_percent": {"Se 4p": 76, "the rest": 24}, "shares_of_the_highest_filled_state_percent": {"Se 4p": 96, "the rest": 4}, "shares_of_the_lowest_empty_state_percent": {"Se 4p": 74, "the rest": 26}}, "ground_state": {"method": "r²SCAN+rVV10", "program": "our DFT code", "energy_above_hull_meV_per_atom": 0, "magnetic_order": "none"}, "notes_on_the_results": {"notes": ["The remaining notes are on the crystal's structure and ground state.", "At its size, the gap in r²SCAN+rVV10 is typically 20 to 40% too narrow, by our tests, and can be under half the real one."]}, "run_times": {"this_property": ["Our DFT code, r²SCAN+rVV10 single point with density of states (10 atoms, 48 k-points, 567-point k-mesh for the density of states): 39 s on 16 vCPUs (AMD EPYC)."]}}